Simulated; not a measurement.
{"material": "R-3m SrSn₂As₂(0001) on P6₃/m Ba₄Ta₂O₉(0001)", "family": "metals on semiconductors and insulators", "design": {"substrate": "Ba4Ta2O9", "film": "SrSn2As2", "fit": 1}, "method": "One abrupt interface between two stoichiometric slabs in vacuum, at 0 K, with the film strained to the substrate. Indices are on the axes of each space group's standard setting. Each crystal was relaxed beforehand in r²SCAN+rVV10 in VASP. The learned potential PET-MAD ranked its faces and endings, and with D3 chose the arrangement, and but for magnetic metals and some other magnets set the film's thinning and inner displacements and each slab's far face, which DFT holds as they are. r²SCAN+rVV10 in our DFT code (PAW, 480 eV, dipole correction) relaxed up to 6 Å on each side of the interface, and the same atoms of each slab alone, for up to three pairs of endings. The values are those of the pair with the highest work of separation less the cost of its two cuts, which is the potential's less what the bare slabs gain in DFT. Band edges are those of the unstrained bulk crystals in HSE06, plus any spin–orbit shift from r²SCAN in VASP, lined up by the atoms' potentials in each slab's middle, and followed to the interface along any field there.", "check_against_measurements": {"summary": "The barriers were compared with published measurements on 249 pairs, whatever face was measured and with a pair's two barriers related by its measured gap, and were 0.45 eV off for electrons and 0.53 for holes (root mean square), with the largest misses on wide gaps. Their differences between two substrates under one metal beat predicting none, though for electrons only narrowly without the gaps of over 5 eV, but those between two metals on one substrate didn't: they were 0.44 eV off against 0.38, though 70% of those measured at 0.2 eV or more had the right sign. The works were compared with those of 62 pairs, mostly from liquid drops on ceramics or glass and then raised by 28% (the median by which the solid metals' calculated surface energies exceed their liquids' measured surface tensions), and were 0.76 J/m² too high on average, most of all on nitrides, SiC and diamond, and their differences were worse than predicting none (1.04 against 0.54 J/m²). The dipole is unchecked. Where two metals' barriers were calculated to differ by 0.65 eV or more, the measured difference was typically a third of that, so a ranking of metals is the calculation's, and may not hold in real contacts. The 25 electron barriers that were calculated at 0.6 eV or less, with 1.5 eV or more for holes, were 0.5 eV too low on average. About a fifth of the library was added after this comparison: most of its magnets, ordered alloys and semimetals, every crystal of over 24 atoms, and those with Pr, Nd or a noble gas. Eleven electron barriers with those metals, seven of them Cr's, were then 0.77 eV off, or 0.43 without Cr on BN, which was 2.2 eV too low. Three more were stopped unfinished.", "properties": {"electron barrier": {"bar": "missed, with an error in a change of substrate of 0.63 eV, against a bar of 0.40 and 1.31 for predicting no change", "least_change_taken_as_resolved": "0.65 eV"}, "hole barrier": {"bar": "missed, with an error in a change of substrate of 0.80 eV, against a bar of 0.40 and 1.71 for predicting no change", "least_change_taken_as_resolved": "0.8 eV"}}, "failed": {"a barrier's change between two metals on one substrate": "an error of 0.44 eV, against a bar of 0.40 and 0.38 for predicting no change", "work of separation": "an error in a change of 1.04 J/m², against a bar of 0.45 and 0.54 for predicting no change"}}, "known_limit": "Against measurements of liquid metals on crystals with a gap, this method's works of separation did worse than predicting no change. They are those of ideal, clean faces, and can be many times the measured ones, above all on diamond, SiC and nitrides.", "warnings": ["Only those faces of Ba₄Ta₂O₉ that have small cells were tried, so it may have one of lower energy.", "Nothing tests how far the two crystals would react in time, or whether this interface could be grown. Other faces, endings or oxygen contents can give very different values."], "caution": "Some of these results are doubtful; see the notes after them.", "substrate": {"formula": "Ba4Ta2O9", "space_group": "P6_3/m", "lattice_lengths_A": [6.069, 6.069, 16.417], "face": "(0001)", "cells_in_the_ending": 2, "outer_planes_before_relaxing": "Ba, O₆ at 1.8 Å, Ba₂ at 2.2 Å, Ta₂ at 2.6 Å", "on_the_relaxed_bare_face": "each element's outermost atom lies at a depth of 0.0 Å for Ba, 1.3 Å for O and 2.3 Å for Ta", "hse06_gap_eV": 5.6, "r2scan_rvv10_gap_without_spin_orbit_coupling_eV": 4.56, "spin_orbit_coupling_included": true, "bare_ionisation_energy_eV": 4.29, "bare_electron_affinity_eV": -1.31}, "film": {"formula": "SrSn2As2", "space_group": "R-3m", "lattice_lengths_A": [4.23, 4.23, 26.685], "face": "(0001)", "cells_in_the_ending": 1, "outer_planes_before_relaxing": "Sn, As at 1.4 Å", "on_the_relaxed_bare_face": "each element's outermost atom lies at a depth of 0.0 Å for Sn, 1.4 Å for As and 3.5 Å for Sr", "note": "The lattice lengths are the unstrained crystal's, and the bare levels the strained film's.", "bare_work_function_eV": 3.64}, "fit": "9 cells of SrSn₂As₂(0001) on 4 of Ba₄Ta₂O₉(0001), with [11-20] along [1-210], in 127.6 Å² and 270 atoms; the film is strained by −4.3% and −4.3% in the plane and +5.1% along its normal", "values": {"electron_barrier_eV": 4.44, "hole_barrier_eV": 1.16, "work_of_separation_J_per_m2": 0.2, "shortest_distance_across_A": 3.5, "interface_dipole_eV": 0.51}, "standard_errors": {"electron_barrier_eV": 0.18, "hole_barrier_eV": 0.18, "interface_dipole_eV": 0.18}, "definitions": {"electron_barrier_eV": "The substrate's conduction edge less the Fermi level.", "hole_barrier_eV": "The Fermi level less the substrate's valence edge.", "work_of_separation_J_per_m2": "The energy to part the interface into two relaxed slabs, with the film still strained.", "shortest_distance_across_A": "The shortest distance between an atom of the substrate and one of the film.", "interface_dipole_eV": "How far joining raises the film's levels against the substrate's, from where a common vacuum level puts them.", "standard_errors": "Rough allowances for tied endings, a field in a slab, charge in r²SCAN's bands or a semimetal's gap on the k-mesh. They aren't statistical, and leave out the method's own error."}, "search": ["the learned potential PET-MAD, with D3's dispersion, relaxed 32 placings, and has a work of separation of 0.35 J/m² for this one", "Ba₄Ta₂O₉(0001) is made neutral by a partly filled outer plane, and ends, before relaxing and in 2 cells of its face, in Ba, O₆ at 1.8 Å, Ba₂ at 2.2 Å, Ta₂ at 2.6 Å", "SrSn₂As₂ ends, before relaxing and in one cell of its face, in Sn, As at 1.4 Å"], "other_endings": [], "bonding": "shortest distance across 3.50 Å (Sn–Ba, the film's atom first); contacts within 1.17 times their covalent radii and 0.7 Å of both atoms' shortest: Sn–Ba 4.7 per nm² at 3.50–4.01 Å", "structure": {"cell_A": [[6.069, 10.513, 0.0], [-12.139, 0.0, 0.0], [0.0, 0.0, 57.6]], "symbols": "Ba O O O O O O Ba Ba Ta Ta Ba O O O Ba O O O Ta Ta Ba Ba O O O O O O Ba Ba O O O O O O Ba Ba Ta Ta Ba O O O Ba O O O Ta Ta Ba Ba O O O O O O Ba Ba O O O O O O Ba Ba Ta Ta Ba O O O Ba O O O Ta Ta Ba Ba O O O O O O Ba Ba O O O O O O Ba Ba Ta Ta Ba O O O Ba O O O Ta Ta Ba Ba O O O O O O Ba Ba O O O O O O Ba Ba Ta Ta Ba O O O Ba O O O Ta Ta Ba Ba O O O O O O Ba Ba O O O O O O Ba Ba Ta Ta Ba O O O Ba O O O Ta Ta Ba Ba O O O O O O Ba Sn As Sr As Sn Sn As Sr As Sn Sn As Sr As Sn Sn As Sr As Sn Sn As Sr As Sn Sn As Sr As Sn Sn As Sr As Sn Sn As Sr As Sn Sn As Sr As Sn Sn As Sr As Sn Sn As Sr As Sn Sn As Sr As Sn Sn As Sr As Sn Sn As Sr As Sn Sn As Sr As Sn Sn As Sr As Sn Sn As Sr As Sn Sn As Sr As Sn", "substrate_atoms": 180, "positions_from_the_learned_potential_A": [[0.04, 10.47, 7.24], [-1.27, 9.13, 8.72], [-4.06, 10.03, 8.56], [-3.46, 7.18, 8.75], [-4.52, 4.03, 8.78], [-1.31, 4.54, 8.81], [-0.36, 1.76, 8.72], [-3.04, 1.91, 9.2], [-6.03, 6.81, 9.07], [-2.98, 8.76, 9.56], [-6.09, 3.47, 9.58], [-6.07, 0.0, 11.15], [-4.47, 8.31, 11.02], [-2.72, 10.29, 11.06], [-1.85, 7.77, 11.05], [-3.03, 5.26, 10.9], [-1.46, 2.93, 11.1], [-5.81, 5.0, 11.06], [-4.89, 2.47, 11.09], [-3.03, 8.76, 12.55], [-6.07, 3.5, 12.55], [-3.03, 1.75, 13.0], [-6.07, 7.01, 13.0], [-3.45, 7.12, 13.4], [-1.4, 9.22, 13.4], [-4.25, 9.94, 13.4], [-0.42, 1.86, 13.4], [-4.44, 3.97, 13.4], [-1.21, 4.69, 13.4], [-6.07, 0.0, 15.17], [-3.03, 5.26, 15.17], [-2.62, 3.39, 16.94], [-4.66, 1.29, 16.94], [-1.82, 0.57, 16.94], [-5.65, 8.65, 16.94], [-1.63, 6.55, 16.94], [-4.85, 5.83, 16.94], [-3.03, 8.76, 17.34], [-6.07, 3.5, 17.34], [-3.03, 1.75, 17.79], [-6.07, 7.01, 17.79], [-6.07, 0.0, 19.27], [-1.58, 2.26, 19.27], [-3.32, 0.23, 19.27], [-4.2, 2.76, 19.27], [-3.03, 5.26, 19.27], [-4.61, 7.52, 19.27], [-0.29, 5.49, 19.27], [-1.17, 8.02, 19.27], [-3.03, 1.75, 20.76], [-6.07, 7.01, 20.76], [-3.03, 8.76, 21.21], [-6.07, 3.5, 21.21], [-4.66, 1.29, 21.6], [-1.82, 0.57, 21.6], [-2.62, 3.39, 21.6], [-1.63, 6.55, 21.6], [-4.85, 5.83, 21.6], [-5.65, 8.65, 21.6], [-6.07, 0.0, 23.38], [-3.03, 5.26, 23.38], [-1.4, 9.22, 25.15], [-4.25, 9.94, 25.15], [-3.45, 7.12, 25.15], [-4.44, 3.97, 25.15], [-1.21, 4.69, 25.15], [-0.42, 1.86, 25.15], [-3.03, 1.75, 25.55], [-6.07, 7.01, 25.55], [-3.04, 8.76, 26.0], [-6.07, 3.5, 26.02], [-6.08, 0.02, 27.67], [-4.51, 8.2, 27.44], [-2.78, 10.26, 27.48], [-1.86, 7.74, 27.47], [-3.04, 5.25, 27.44], [-1.44, 3.04, 27.51], [-5.76, 5.04, 27.47], [-4.9, 2.51, 27.49], [-3.06, 8.73, 28.98], [-6.04, 3.51, 29.0], [-3.02, 1.58, 29.5], [-6.08, 7.17, 29.38], [-3.41, 7.03, 29.81], [-1.5, 9.29, 29.8], [-4.35, 9.83, 29.74], [-0.45, 1.92, 29.8], [-4.34, 3.89, 29.81], [-1.06, 4.78, 29.89], [-2.97, 5.17, 31.34], [-6.03, 10.47, 7.24], [4.8, 9.13, 8.72], [2.01, 10.03, 8.56], [2.61, 7.18, 8.75], [1.55, 4.03, 8.78], [-7.38, 4.54, 8.81], [-6.43, 1.76, 8.72], [-9.11, 1.91, 9.2], [0.04, 6.81, 9.07], [3.09, 8.76, 9.56], [-0.02, 3.47, 9.58], [-0.0, 0.0, 11.15], [1.6, 8.31, 11.02], [3.35, 10.29, 11.06], [4.21, 7.77, 11.05], [-9.1, 5.26, 10.9], [-7.53, 2.93, 11.1], [0.26, 5.0, 11.06], [1.18, 2.47, 11.09], [3.03, 8.76, 12.55], [-0.0, 3.5, 12.55], [-9.1, 1.75, 13.0], [-0.0, 7.01, 13.0], [2.62, 7.12, 13.4], [4.66, 9.22, 13.4], [1.82, 9.94, 13.4], [-6.48, 1.86, 13.4], [1.63, 3.97, 13.4], [-7.28, 4.69, 13.4], [0.0, 0.0, 15.17], [3.03, 5.26, 15.17], [-8.69, 3.39, 16.94], [-10.73, 1.29, 16.94], [-7.89, 0.57, 16.94], [0.42, 8.65, 16.94], [-7.7, 6.55, 16.94], [1.21, 5.83, 16.94], [3.03, 8.76, 17.34], [-0.0, 3.5, 17.34], [-9.1, 1.75, 17.79], [-0.0, 7.01, 17.79], [0.0, 0.0, 19.27], [-7.64, 2.26, 19.27], [-9.39, 0.23, 19.27], [-10.27, 2.76, 19.27], [3.03, 5.26, 19.27], [1.46, 7.52, 19.27], [-6.36, 5.49, 19.27], [-7.24, 8.02, 19.27], [-9.1, 1.75, 20.76], [-0.0, 7.01, 20.76], [3.03, 8.76, 21.21], [-0.0, 3.5, 21.21], [-10.73, 1.29, 21.6], [-7.89, 0.57, 21.6], [-8.69, 3.39, 21.6], [-7.7, 6.55, 21.6], [1.21, 5.83, 21.6], [0.42, 8.65, 21.6], [0.0, 0.0, 23.38], [3.03, 5.26, 23.38], [4.66, 9.22, 25.15], [1.82, 9.94, 25.15], [2.62, 7.12, 25.15], [1.63, 3.97, 25.15], [-7.28, 4.69, 25.15], [-6.48, 1.86, 25.15], [-9.1, 1.75, 25.55], [-0.0, 7.01, 25.55], [3.03, 8.76, 26.0], [-0.0, 3.5, 26.02], [0.01, 0.01, 27.67], [1.56, 8.22, 27.44], [3.3, 10.27, 27.48], [4.2, 7.74, 27.46], [-9.1, 5.26, 27.43], [-7.51, 3.04, 27.51], [0.32, 5.04, 27.47], [1.17, 2.51, 27.49], [3.01, 8.76, 28.97], [0.05, 3.5, 29.0], [-9.07, 1.56, 29.56], [-0.02, 7.18, 29.38], [2.62, 7.05, 29.78], [4.58, 9.28, 29.79], [1.72, 9.84, 29.74], [-6.52, 1.93, 29.81], [1.74, 3.87, 29.83], [-7.16, 4.79, 29.9], [-9.08, 5.27, 31.32], [-6.92, 7.16, 50.36], [3.19, 5.99, 48.9], [-6.92, 4.82, 46.9], [-6.92, 7.16, 44.84], [-4.9, 5.99, 43.41], [-6.92, 4.82, 41.03], [-6.92, 7.16, 39.61], [3.19, 6.01, 37.59], [-6.92, 4.83, 35.57], [-6.92, 7.16, 34.09], [-10.97, 0.15, 50.36], [5.22, 9.5, 48.9], [-4.9, 8.33, 46.9], [-10.97, 0.15, 44.84], [-2.88, 9.49, 43.41], [-4.9, 8.32, 41.03], [-10.97, 0.15, 39.61], [5.2, 9.51, 37.58], [-4.95, 8.37, 35.53], [-10.98, 0.16, 33.99], [-8.94, 3.66, 50.36], [1.17, 2.49, 48.9], [-8.95, 1.32, 46.9], [-8.95, 3.65, 44.84], [-6.92, 2.48, 43.41], [-8.94, 1.32, 41.03], [-8.94, 3.66, 39.61], [1.17, 2.48, 37.56], [-8.95, 1.19, 35.59], [-8.93, 3.5, 34.29], [-2.87, 7.16, 50.36], [-4.9, 5.99, 48.9], [-2.88, 4.82, 46.9], [-2.88, 7.16, 44.84], [-0.86, 5.99, 43.41], [-2.87, 4.82, 41.03], [-2.88, 7.16, 39.61], [-4.9, 5.99, 37.59], [-2.87, 4.85, 35.52], [-2.88, 7.28, 34.19], [-6.92, 0.15, 50.36], [-2.87, 9.5, 48.9], [-0.85, 8.33, 46.9], [-6.92, 0.15, 44.84], [1.17, 9.49, 43.41], [-0.85, 8.32, 41.03], [-6.92, 0.15, 39.61], [-2.88, 9.46, 37.62], [-0.81, 8.38, 35.53], [-6.92, 0.17, 33.97], [-4.9, 3.66, 50.36], [-6.92, 2.49, 48.9], [-4.9, 1.32, 46.9], [-4.9, 3.65, 44.84], [-2.88, 2.48, 43.41], [-4.9, 1.32, 41.03], [-4.9, 3.66, 39.61], [-6.92, 2.47, 37.57], [-4.91, 1.3, 35.5], [-4.93, 3.63, 34.14], [1.17, 7.16, 50.36], [-0.85, 5.99, 48.9], [1.17, 4.82, 46.9], [1.17, 7.16, 44.84], [3.19, 5.99, 43.41], [1.17, 4.82, 41.03], [1.17, 7.16, 39.61], [-0.86, 6.0, 37.58], [1.18, 4.85, 35.54], [1.16, 7.2, 34.09], [-2.87, 0.15, 50.36], [1.17, 9.5, 48.9], [3.19, 8.33, 46.9], [-2.88, 0.15, 44.84], [5.21, 9.49, 43.41], [3.2, 8.32, 41.03], [-2.88, 0.15, 39.61], [1.18, 9.51, 37.59], [3.2, 8.37, 35.47], [-2.87, 0.2, 33.99], [-0.85, 3.66, 50.36], [-2.87, 2.49, 48.9], [-0.85, 1.32, 46.9], [-0.85, 3.65, 44.84], [1.17, 2.48, 43.41], [-0.85, 1.32, 41.03], [-0.85, 3.66, 39.61], [-2.88, 2.49, 37.55], [-0.85, 1.32, 35.5], [-0.81, 3.65, 34.11]], "relaxed_positions_A": [[0.04, 10.47, 7.24], [-1.27, 9.13, 8.72], [-4.06, 10.03, 8.56], [-3.46, 7.18, 8.75], [-4.52, 4.03, 8.78], [-1.31, 4.54, 8.81], [-0.36, 1.76, 8.72], [-3.04, 1.91, 9.2], [-6.03, 6.81, 9.07], [-2.98, 8.76, 9.56], [-6.09, 3.47, 9.58], [-6.07, 0.0, 11.15], [-4.47, 8.31, 11.02], [-2.72, 10.29, 11.06], [-1.85, 7.77, 11.05], [-3.03, 5.26, 10.9], [-1.46, 2.93, 11.1], [-5.81, 5.0, 11.06], [-4.89, 2.47, 11.09], [-3.03, 8.76, 12.55], [-6.07, 3.5, 12.55], [-3.03, 1.75, 13.0], [-6.07, 7.01, 13.0], [-3.45, 7.12, 13.4], [-1.4, 9.22, 13.4], [-4.25, 9.94, 13.4], [-0.42, 1.86, 13.4], [-4.44, 3.97, 13.4], [-1.21, 4.69, 13.4], [-6.07, 0.0, 15.17], [-3.03, 5.26, 15.17], [-2.62, 3.39, 16.94], [-4.66, 1.29, 16.94], [-1.82, 0.57, 16.94], [-5.65, 8.65, 16.94], [-1.63, 6.55, 16.94], [-4.85, 5.83, 16.94], [-3.03, 8.76, 17.34], [-6.07, 3.5, 17.34], [-3.03, 1.75, 17.79], [-6.07, 7.01, 17.79], [-6.07, 0.0, 19.27], [-1.58, 2.26, 19.27], [-3.32, 0.23, 19.27], [-4.2, 2.76, 19.27], [-3.03, 5.26, 19.27], [-4.61, 7.52, 19.27], [-0.29, 5.49, 19.27], [-1.17, 8.02, 19.27], [-3.03, 1.75, 20.76], [-6.07, 7.01, 20.76], [-3.03, 8.76, 21.21], [-6.07, 3.5, 21.21], [-4.66, 1.29, 21.6], [-1.82, 0.57, 21.6], [-2.62, 3.39, 21.6], [-1.63, 6.55, 21.6], [-4.85, 5.83, 21.6], [-5.65, 8.65, 21.6], [-6.07, 0.0, 23.38], [-3.03, 5.26, 23.38], [-1.4, 9.22, 25.15], [-4.25, 9.94, 25.15], [-3.45, 7.12, 25.15], [-4.44, 3.97, 25.15], [-1.21, 4.69, 25.15], [-0.42, 1.86, 25.15], [-3.03, 1.75, 25.55], [-6.07, 7.01, 25.55], [-3.04, 8.76, 25.99], [-6.07, 3.5, 26.0], [-6.07, 0.01, 27.6], [-4.5, 8.21, 27.44], [-2.77, 10.26, 27.49], [-1.86, 7.74, 27.47], [-3.05, 5.27, 27.37], [-1.43, 3.05, 27.54], [-5.75, 5.03, 27.47], [-4.91, 2.49, 27.49], [-3.05, 8.74, 28.97], [-6.03, 3.5, 28.99], [-2.99, 1.58, 29.44], [-6.06, 7.2, 29.34], [-3.41, 7.03, 29.8], [-1.5, 9.3, 29.81], [-4.36, 9.81, 29.75], [-0.43, 1.96, 29.86], [-4.3, 3.87, 29.77], [-0.98, 4.81, 29.94], [-2.96, 5.16, 31.25], [-6.03, 10.47, 7.24], [4.8, 9.13, 8.72], [2.01, 10.03, 8.56], [2.61, 7.18, 8.75], [1.55, 4.03, 8.78], [-7.38, 4.54, 8.81], [-6.43, 1.76, 8.72], [-9.11, 1.91, 9.2], [0.04, 6.81, 9.07], [3.09, 8.76, 9.56], [-0.02, 3.47, 9.58], [-0.0, 0.0, 11.15], [1.6, 8.31, 11.02], [3.35, 10.29, 11.06], [4.21, 7.77, 11.05], [-9.1, 5.26, 10.9], [-7.53, 2.93, 11.1], [0.26, 5.0, 11.06], [1.18, 2.47, 11.09], [3.03, 8.76, 12.55], [0.0, 3.5, 12.55], [-9.1, 1.75, 13.0], [0.0, 7.01, 13.0], [2.62, 7.12, 13.4], [4.66, 9.22, 13.4], [1.82, 9.94, 13.4], [-6.48, 1.86, 13.4], [1.63, 3.97, 13.4], [-7.28, 4.69, 13.4], [0.0, 0.0, 15.17], [3.03, 5.26, 15.17], [-8.69, 3.39, 16.94], [-10.73, 1.29, 16.94], [-7.89, 0.57, 16.94], [0.42, 8.65, 16.94], [-7.7, 6.55, 16.94], [1.21, 5.83, 16.94], [3.03, 8.76, 17.34], [0.0, 3.5, 17.34], [-9.1, 1.75, 17.79], [0.0, 7.01, 17.79], [0.0, 0.0, 19.27], [-7.64, 2.26, 19.27], [-9.39, 0.23, 19.27], [-10.27, 2.76, 19.27], [3.03, 5.26, 19.27], [1.46, 7.52, 19.27], [-6.36, 5.49, 19.27], [-7.24, 8.02, 19.27], [-9.1, 1.75, 20.76], [0.0, 7.01, 20.76], [3.03, 8.76, 21.21], [0.0, 3.5, 21.21], [-10.73, 1.29, 21.6], [-7.89, 0.57, 21.6], [-8.69, 3.39, 21.6], [-7.7, 6.55, 21.6], [1.21, 5.83, 21.6], [0.42, 8.65, 21.6], [0.0, 0.0, 23.38], [3.03, 5.26, 23.38], [4.66, 9.22, 25.15], [1.82, 9.94, 25.15], [2.62, 7.12, 25.15], [1.63, 3.97, 25.15], [-7.28, 4.69, 25.15], [-6.48, 1.86, 25.15], [-9.1, 1.75, 25.55], [0.0, 7.01, 25.55], [3.03, 8.76, 25.98], [0.0, 3.51, 26.0], [0.01, 0.0, 27.61], [1.56, 8.23, 27.43], [3.31, 10.27, 27.48], [4.21, 7.75, 27.47], [-9.11, 5.27, 27.37], [-7.51, 3.04, 27.53], [0.33, 5.03, 27.47], [1.17, 2.49, 27.5], [3.01, 8.77, 28.96], [0.06, 3.5, 28.99], [-9.07, 1.56, 29.46], [-0.01, 7.2, 29.34], [2.63, 7.05, 29.76], [4.57, 9.28, 29.82], [1.72, 9.84, 29.74], [-6.52, 1.95, 29.86], [1.78, 3.87, 29.79], [-7.07, 4.82, 29.94], [-9.05, 5.26, 31.23], [-6.92, 7.12, 50.34], [3.19, 5.95, 48.88], [-6.92, 4.78, 46.87], [-6.92, 7.11, 44.82], [-4.9, 5.95, 43.39], [-6.92, 4.78, 41.01], [-6.92, 7.12, 39.58], [3.19, 5.96, 37.55], [-6.92, 4.78, 35.55], [-6.9, 7.11, 34.06], [-10.97, 0.11, 50.34], [5.22, 9.46, 48.88], [-4.9, 8.28, 46.87], [-10.97, 0.1, 44.82], [-2.88, 9.45, 43.39], [-4.9, 8.28, 41.01], [-10.97, 0.11, 39.58], [5.2, 9.47, 37.54], [-4.93, 8.33, 35.52], [-10.97, 0.12, 33.96], [-8.94, 3.61, 50.34], [1.17, 2.45, 48.88], [-8.95, 1.28, 46.87], [-8.95, 3.61, 44.82], [-6.92, 2.44, 43.39], [-8.94, 1.27, 41.01], [-8.95, 3.61, 39.58], [1.17, 2.43, 37.54], [-8.95, 1.17, 35.57], [-8.94, 3.48, 34.25], [-2.87, 7.12, 50.34], [-4.9, 5.95, 48.88], [-2.88, 4.78, 46.87], [-2.88, 7.11, 44.82], [-0.86, 5.95, 43.39], [-2.87, 4.78, 41.01], [-2.88, 7.12, 39.58], [-4.9, 5.95, 37.55], [-2.88, 4.8, 35.51], [-2.87, 7.21, 34.17], [-6.92, 0.11, 50.34], [-2.87, 9.46, 48.88], [-0.85, 8.28, 46.87], [-6.92, 0.1, 44.82], [1.17, 9.45, 43.39], [-0.85, 8.28, 41.01], [-6.92, 0.11, 39.58], [-2.88, 9.43, 37.59], [-0.83, 8.33, 35.53], [-6.93, 0.11, 33.95], [-4.9, 3.61, 50.34], [-6.92, 2.45, 48.88], [-4.9, 1.28, 46.87], [-4.9, 3.61, 44.82], [-2.88, 2.44, 43.39], [-4.9, 1.27, 41.01], [-4.9, 3.61, 39.58], [-6.92, 2.43, 37.54], [-4.9, 1.25, 35.47], [-4.93, 3.59, 34.09], [1.17, 7.12, 50.34], [-0.85, 5.95, 48.88], [1.17, 4.78, 46.87], [1.17, 7.11, 44.82], [3.19, 5.95, 43.39], [1.17, 4.78, 41.01], [1.17, 7.12, 39.58], [-0.86, 5.95, 37.55], [1.16, 4.78, 35.55], [1.14, 7.12, 34.08], [-2.87, 0.11, 50.34], [1.17, 9.46, 48.88], [3.19, 8.28, 46.87], [-2.88, 0.1, 44.82], [5.21, 9.45, 43.39], [3.2, 8.28, 41.01], [-2.88, 0.11, 39.58], [1.19, 9.46, 37.55], [3.19, 8.3, 35.45], [-2.88, 0.13, 33.94], [-0.85, 3.61, 50.34], [-2.87, 2.45, 48.88], [-0.85, 1.28, 46.87], [-0.85, 3.61, 44.82], [1.17, 2.44, 43.39], [-0.85, 1.27, 41.01], [-0.85, 3.61, 39.58], [-2.88, 2.45, 37.51], [-0.86, 1.26, 35.47], [-0.83, 3.6, 34.07]], "largest_force_eV_per_A": 0.014}, "notes_on_the_results": {"warnings": ["Ba₄Ta₂O₉'s bare levels, and so the dipole, are those of its partly filled plane, and may be far from a real surface's. So may the line-up, where the crystals hardly bond.", "SrSn₂As₂ has few states at its Fermi level, which its faces, strain or doping can therefore move, and it's calculated without spin–orbit coupling. On this k-mesh its slab shows a gap of 0.36 eV, within which that level is unsure, and the standard errors allow half of it."]}, "run_times": ["structure search with the learned potential PET-MAD and D3 (270 atoms): 463 s on 16 vCPUs (AMD EPYC).", "r²SCAN+rVV10 potentials and edges of a bulk crystal in our DFT code (30 atoms): 9 s on 16 vCPUs (AMD EPYC).", "HSE06 band edges of a bulk crystal in our DFT code (30 atoms): 21 s on 60 vCPUs (AMD EPYC).", "r²SCAN+rVV10 relaxation of a slab in our DFT code, 3 runs (90 to 270 atoms): 130 to 3,157 s each on 16 vCPUs (AMD EPYC).", "r²SCAN+rVV10 single point of a slab in our DFT code, 3 runs (90 to 270 atoms): 72 to 658 s each on 16 vCPUs (AMD EPYC, Intel Xeon)."]}